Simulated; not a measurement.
{"property": "energy of slip along a plane", "host": "GaP", "host_structure": "zinc-blende", "slip": "slip by 1/6[1 1 -2] on (1 1 1), in the glide set", "condition": "10×10²⁰ free holes per cm³", "series": ["The slip by 1/6[1 1 -2] on (1 1 1), in the glide set in zinc-blende GaP, by free carriers"], "definition": "It's the generalised stacking-fault energy: the excess over the perfect crystal, for each unit of area, as the crystal above a plane slips on that below. Its highest value is the unstable fault energy, and isn't a dislocation's Peierls barrier. On the straight path the atoms and the cell relax only along the normal. No atom relaxes along the vector, and the plane keeps its smallest cell, so a lower route may exist. The carriers have a uniform background of opposite charge in place of dopants, in the neutral crystal's lattice. The smearing weakens their binding, and a deep level can draw only on the carriers of this short cell.", "method": "r²SCAN, with plane waves and PAW, in a leaning periodic cell of 14 atoms with no vacuum, and one slip plane in its 22 Å. The learned potential PET-MAD mapped 99 shifts, up to 0.8 Å to either side of the straight path, in the unstrained neutral crystal. It found no route over 4% lower, and r²SCAN's top fell by under 2% when it was shaken and freed sideways. The plane waves faded out smoothly about a cutoff of 360 eV, with Gaussian smearing of 0.1 eV, and energies are taken to zero width. It was relaxed on 10×10×1 (generalised) k-points, and its energy is on 21×21×2 (generalised). The DFT code's search for lower electronic states ran on each final structure, and included magnetic ones. HSE06, PBEsol and LDA repeated the highest points and the end as single points on r²SCAN's structures, at 300, 300 and 300 eV. The structures were scaled by 0.998 for PBEsol and 0.989 for LDA, which brings the pure host to that functional's own volume. HSE06 took the coarser mesh, and its energies add r²SCAN's change from that to the finer one. There is no spin–orbit coupling, and no vibration or temperature. Neighbours are listed out to 2.88 Å, or to 1.22 times the nearest one's distance if that is more.", "known_errors": "The energy of slip hasn't been checked against measurements. Cells half as long again moved six curves' tops by 0.3% on average. A search on a wider grid, with about four times the points, found no lower unbroken path for any of 20 curves drawn at random. The effect of strain or of carriers hasn't been checked against measurements.", "geometry_r2SCAN": {"vector_in_the_printed_cells_ang": [1.928, 1.113, 0.0], "its_length_ang": 2.226, "gap_between_the_atomic_planes_ang": 0.787}, "straight_path": {"highest_energy_mJ_per_m2": {"r2SCAN": 1175, "HSE06": 1145, "PBEsol": 1159, "LDA": 1224}, "agreement": "The methods agree on the sign. They span 79, or 7% of their mean size.", "its_share_of_the_vector": 0.5, "steepest_slope_r2SCAN_GPa": 17.27, "curve_r2SCAN": {"share_of_the_vector": [0.1, 0.2, 0.3, 0.4, 0.5, 0.6, 0.7, 0.8, 0.9, 1.0], "energy_mJ_per_m2": [212, 587, 908, 1108, 1175, 1115, 923, 611, 247, 44.1], "restoring_stress_GPa": [15.62, 16.62, 11.99, 6.01, 0.16, -5.66, -11.62, -16.13, -15.06, 0.0], "expansion_along_the_normal_ang": [0.07, 0.15, 0.22, 0.26, 0.28, 0.27, 0.23, 0.16, 0.09, 0.03], "shortest_distance_across_the_plane_ang": ["P–Ga 2.29", "P–Ga 2.26", "P–Ga 2.25", "P–Ga 2.25", "P–Ga 2.24", "P–Ga 2.25", "P–Ga 2.25", "P–Ga 2.26", "P–Ga 2.29", "P–Ga 2.36"]}, "at_the_highest_point_r2SCAN": {"on_the_coarser_mesh_mJ_per_m2": 1177, "nearest_inequivalent_atoms": [{"element": "P", "height_ang": -3.7, "neighbours_ang": "3 Ga at 2.354, 1 Ga at 2.376", "bader_charge_e": -0.88}, {"element": "Ga", "height_ang": -2.94, "neighbours_ang": "3 P at 2.354, 1 P at 2.363", "bader_charge_e": 0.95}, {"element": "P", "height_ang": -0.58, "neighbours_ang": "2 Ga at 2.245, 1 Ga at 2.363", "bader_charge_e": -0.85}, {"element": "Ga", "height_ang": 0.58, "neighbours_ang": "2 P at 2.245, 1 P at 2.312", "bader_charge_e": 0.9}, {"element": "P", "height_ang": 2.89, "neighbours_ang": "1 Ga at 2.312, 3 Ga at 2.367", "bader_charge_e": -0.9}, {"element": "Ga", "height_ang": 3.69, "neighbours_ang": "1 P at 2.339, 3 P at 2.367", "bader_charge_e": 0.94}], "cell_ang": [[3.855, 0.0, 0.0], [1.928, 3.339, 0.0], [-0.964, 1.669, 22.314]], "atoms_ang": ["Ga 1.928 1.113 0.258", "P 1.928 1.113 2.624", "Ga 3.855 2.226 3.395", "P 3.855 2.226 5.771", "Ga 1.928 3.339 6.536", "P 1.928 3.339 8.899", "Ga 2.891 1.669 10.050", "P 2.891 1.669 12.362", "Ga 0.964 2.782 13.166", "P 0.964 2.782 15.505", "Ga 2.891 3.895 16.301", "P 2.891 3.895 18.648", "Ga 2.891 1.669 19.436", "P 2.891 1.669 21.792"]}}, "energy_at_the_straight_path's_end_mJ_per_m2": {"r2SCAN": 44.1, "HSE06": 34.8, "PBEsol": 35.8, "LDA": 38.6}, "perfect_crystal_r2SCAN": {"space_group": "F-43m (216)", "unstrained_cell_to_which_the_indices_refer": {"a_ang": 5.452, "b_ang": 5.452, "c_ang": 5.452, "alpha": 90.0, "beta": 90.0, "gamma": 90.0}, "bulk_modulus_at_fixed_shape_and_sites_GPa": 88, "unstrained_gap_eV": 1.85, "atoms": [{"element": "Ga", "neighbours_ang": "4 P at 2.361", "bader_charge_e": 0.93}, {"element": "P", "neighbours_ang": "4 Ga at 2.361", "bader_charge_e": -0.89}]}, "run_times": ["r²SCAN relaxation of the perfect crystal, in the DFT code (2 atoms): 7 s on 8 vCPUs (AMD EPYC).", "a search of paths of slip on the learned potential PET-MAD (8 atoms): 19 s on 16 vCPUs (AMD EPYC).", "r²SCAN single points of the perfect crystal, in the DFT code (14 atoms): 84 s on 8 vCPUs (AMD EPYC).", "r²SCAN relaxations and single points along a slip, in the DFT code, 2 runs (14 atoms): 200 to 807 s each on 16 vCPUs (AMD EPYC, Intel Xeon).", "HSE06 single points on r²SCAN's structures, in the DFT code (14 atoms): 215 s on 16 vCPUs (AMD EPYC).", "PBEsol search for the perfect crystal's volume, in the DFT code (2 atoms): 5 s on 8 vCPUs (AMD EPYC).", "PBEsol single points on r²SCAN's structures, in the DFT code (14 atoms): 159 s on 16 vCPUs (Intel Xeon 6975P-C).", "LDA search for the perfect crystal's volume, in the DFT code (2 atoms): 5 s on 8 vCPUs (AMD EPYC).", "LDA single points on r²SCAN's structures, in the DFT code (14 atoms): 79 s on 16 vCPUs (AMD EPYC)."]}